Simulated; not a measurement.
{"series": "Adsorption of compounds of Ta on fluorinated β-Ga₂O₃(010), with 2.9 terminal F and 8.7 bridging F per nm²", "what_changes": "the ligands", "about": "These values are gathered from the members' own records, and the series may have further members that aren't given here. A pair of members is compared in the methods that have both. The methods disagree on it if two put it in opposite orders, each by more than any stated margin, and it's otherwise too close to tell if one is within that margin. Signs are counted likewise. A percentage is null where the mean size is within the margin. Agreement between methods doesn't show that they're right.", "quantities": [{"quantity": "adsorption energy, in eV", "methods_and_checks": ["Plane-wave PAW DFT, with one adsorbate in a periodic slab's cell. A learned potential proposed the poses, r²SCAN+rVV10 relaxed the best, and the other functionals took its lowest structure, which they relaxed again on metals and left as it was elsewhere, so another form may be lower in them. Each value is for the lowest structure found in which the adsorbate stays whole, counted from the clean slab and the free adsorbate, and is negative for binding. A member that reacted in every start, or in effect in its lowest structure, is missing. Reactions weren't searched for and no barrier was calculated, so a member with no remark on a lower product may be only metastable too. Members can also differ in their cell, as each one's coverage shows, and unlike surfaces in their slab's thickness and in how fully they're ended."], "members": [{"member": "TaCl5", "note": "0.7 per nm²; Ta bonded to the surface's F at 2.01 Å; counted from a metastable form of the clean slab; its class is unchecked against measurements", "r²SCAN+rVV10": -2.09, "rev-vdW-DF2": -1.69, "RPBE-D3": -1.38, "HSE06-D3": -2.07, "ωB97M-V": -2.1}, {"member": "Ta(NMe2)5", "note": "0.7 per nm²; Ta bonded to the surface's F at 2.15 Å, with 1 Ta–N bond much stretched, with 1 Ga–F bond of the slab opened; counted from a metastable form of the clean slab; its class is unchecked against measurements; its own record has a doubt", "r²SCAN+rVV10": -2.99, "rev-vdW-DF2": -2.41, "RPBE-D3": -2.17, "HSE06-D3": -2.81, "ωB97M-V": -3.0}, {"member": "Ta(NtBu)(NEt2)3", "note": "0.5 per nm²; Ta bonded to the surface's F at 2.19 Å; counted from a metastable form of the clean slab; its class is unchecked against measurements", "r²SCAN+rVV10": -3.23, "rev-vdW-DF2": -2.55, "RPBE-D3": -2.3, "HSE06-D3": -2.93, "ωB97M-V": -3.31}], "agreement": {"margin": 0.05, "all methods": {"on_each_member's_sign": {"agree": 3, "disagree": 0}, "on_each_pair's_order": {"agree": 3, "disagree": 0}}, "rev-vdW-DF2 against r²SCAN+rVV10": {"on_each_member's_sign": {"agree": 3, "disagree": 0}, "on_each_pair's_order": {"agree": 3, "disagree": 0}, "mean_difference": 0.553, "mean_absolute_difference_as_percent_of_the_mean_size": 20.0, "mean_absolute_difference_in_changes_between_members_as_percent_of_their_mean_size": 24.6}, "RPBE-D3 against r²SCAN+rVV10": {"on_each_member's_sign": {"agree": 3, "disagree": 0}, "on_each_pair's_order": {"agree": 3, "disagree": 0}, "mean_difference": 0.82, "mean_absolute_difference_as_percent_of_the_mean_size": 29.6, "mean_absolute_difference_in_changes_between_members_as_percent_of_their_mean_size": 19.3}, "HSE06-D3 against r²SCAN+rVV10": {"on_each_member's_sign": {"agree": 3, "disagree": 0}, "on_each_pair's_order": {"agree": 3, "disagree": 0}, "mean_difference": 0.167, "mean_absolute_difference_as_percent_of_the_mean_size": 6.0, "mean_absolute_difference_in_changes_between_members_as_percent_of_their_mean_size": 24.6}, "ωB97M-V against r²SCAN+rVV10": {"on_each_member's_sign": {"agree": 3, "disagree": 0}, "on_each_pair's_order": {"agree": 3, "disagree": 0}, "mean_difference": -0.0333, "mean_absolute_difference_as_percent_of_the_mean_size": 1.2, "mean_absolute_difference_in_changes_between_members_as_percent_of_their_mean_size": 6.1}}}]}